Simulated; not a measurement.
{"formula": "Ba5Sr2Ta3O15", "space_group": "I4", "property": "band gap", "method": {"name": "HSE06, without phonons or spin–orbit coupling", "program": "dft", "known_error": "In our tests HSE06 and r²SCAN disagreed on which magnets are half-metals, as on Co₂MnSi and Co₂FeSi, and we have no test of one spin's gap against measurement."}, "notes": ["HSE06 exaggerates a metal's splitting of the spins, and can make a half-metal of one that really has no such gap, or no moments.", "The calculation keeps the crystal's symmetry, so it could miss a gap that needs orbitals or charges to order, or atoms to pair.", "The remaining notes are on the crystal's structure and ground state.", "Without a U, r²SCAN can turn an insulating oxide or halide with moments into a metal.", "r²SCAN can give a metal moments that are too large, or that the real one lacks, and can choose the wrong order."], "caution": "The crystal's structure or ground state is in some doubt; see the notes after the results.", "values": {"band_gap_eV": 0.0, "gap_of_one_spin_eV": 5.71, "sizes_of_the_largest_moments_within_atomic_spheres_μB": {"O": 0.23}}, "structure": {"cell": {"a": 13.307, "c": 8.811}, "sites": [["Ba", "4b", 0, 0.5, 0], ["Ba", "8c", 0.1069, 0.2053, 0.4718], ["Ba", "8c", 0.1083, 0.2079, 0.0241], ["Sr", "8c", 0.0867, 0.7339, 0.7505], ["Ta", "2a", 0, 0, 0.2322], ["Ta", "2a", 0, 0, 0.719], ["Ta", "8c", 0.0919, 0.6971, 0.2501], ["O", "2a", 0, 0, 0.0209], ["O", "2a", 0, 0, 0.5044], ["O", "8c", 0.0424, 0.8579, 0.2567], ["O", "8c", 0.054, 0.335, 0.2517], ["O", "8c", 0.06, 0.3742, 0.7485], ["O", "8c", 0.0636, 0.1318, 0.7506], ["O", "8c", 0.087, 0.7147, 0.027], ["O", "8c", 0.0892, 0.7108, 0.4749], ["O", "8c", 0.2298, 0.7503, 0.2509]], "relaxed_in": "r²SCAN", "starting_structure": "a guess, made by putting other elements into another crystal's structure, and relaxing or resizing it with learned potentials"}, "ground_state": {"method": "r²SCAN", "program": "dft", "energy_above_hull_meV_per_atom": 25, "band_gap_eV": 0.0, "band_gap_with_spin_orbit_eV": 0.0, "magnetic_order": "ferromagnetic", "kind_of_order_is_decided_in_this_method": false}, "notes_on_the_results": {"notes": ["It is a half-metal in HSE06: the majority spin has a gap of 5.71 eV, with the Fermi level about 0.3 eV above the gap's lower edge.", "In r²SCAN it is a half-metal too.", "The remaining notes are on the crystal's structure and ground state.", "The crystal's relaxation began in space group P1 with 50 atoms in the primitive cell, and ended within 0.03 Å of the higher symmetry of space group I4.", "The magnetic order is undecided, since the lowest states are too close to rank with confidence.", "The ground state's Fermi level lies about 0.2 eV below a gap of about 4.5 eV, with 2 holes between them for every 50 atoms. A functional without exact exchange, or a high symmetry, can spread out a carrier that the real crystal traps."]}, "run_times": {"this_property": ["HSE06 single point with band energies (50 atoms, 12 k-points, bands at 14 k-points, spin-polarised): 4.8 min on 32 vCPUs (AMD EPYC).", "PBEsol+U single point (50 atoms, 8 k-points, spin-polarised): 29 s on 16 vCPUs (AMD EPYC).", "HSE06 single point (50 atoms, 12 k-points, spin-polarised): 2.2 min on 32 vCPUs (AMD EPYC).", "Together these used 3.9 vCPU-hours."]}}